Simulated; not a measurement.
{"material": "amorphous Si₅₈Mg₂₂Ta₂₀ oxynitride with 23% N", "family": "silicate, aluminate and oxynitride glasses", "design": {"Al": 0, "Mg": 22, "Sr": 0, "La": 0, "Y": 0, "Sc": 0, "Ta": 20, "Ti": 0, "nitrogen": 23}, "nominal_atomic_percent": {"Si": 21.59, "Mg": 8.19, "Ta": 7.45, "O": 48.33, "N": 14.44}, "method": "One small cell of this glass, which a learned potential quenched from the melt. r²SCAN in the DFT code relaxed the atoms without spin, in a cell whose volume the potential had set, and HSE06 was run on the result. A gap lies between a cell's highest filled and lowest empty levels at Γ, so tail and defect states count. The formation energy is from the elements' crystals and O₂ and N₂ molecules, with no correction. The quench is many orders of magnitude faster than any real melt's, and the glass has no hydrogen or pores, so a deposited film may be denser or lighter. This composition may crystallise, unmix or lose nitrogen when it is really melted.", "check_against_measurements": "None of these values has been checked against measurements.", "atoms_in_the_cell": {"Mg": 7, "N": 12, "O": 40, "Si": 18, "Ta": 6}, "shows_crystalline_order": false, "formation_energy_ev_per_atom": -2.428, "r2scan_gap_ev": 2.921, "hse06_gap_ev": 3.821, "relaxation": {"converged": true, "steps": 7, "energy_change_ev": -0.183, "largest_force_left_ev_per_angstrom": 0.047}, "structure_from_the_learned_potential": {"cubic_cell_side_angstrom": 10.374, "positions_angstrom": {"Mg": [[2.762, 3.744, 9.279], [3.921, 9.911, 2.173], [7.197, 7.177, 9.514], [4.901, 8.374, 8.19], [5.866, 2.658, 9.928], [8.503, 3.987, 5.866], [6.905, 4.703, 8.311]], "N": [[8.346, 0.939, 2.36], [2.023, 3.69, 7.328], [4.797, 4.289, 9.115], [0.183, 4.347, 5.544], [9.267, 0.651, 8.995], [6.341, 9.823, 1.975], [6.71, 3.979, 4.71], [2.17, 5.881, 4.661], [2.691, 1.729, 9.738], [2.775, 1.276, 2.165], [2.169, 5.903, 1.845], [8.854, 7.765, 8.624]], "O": [[7.575, 5.39, 10.084], [1.965, 5.649, 9.566], [3.712, 0.219, 4.242], [5.93, 2.368, 1.574], [5.093, 5.623, 3.119], [0.439, 1.148, 0.873], [9.381, 2.203, 6.702], [4.075, 7.128, 9.632], [5.019, 1.044, 8.446], [0.547, 4.183, 2.971], [6.261, 8.831, 9.562], [1.029, 8.364, 0.02], [4.227, 8.038, 4.369], [1.687, 0.971, 7.021], [0.43, 6.52, 7.273], [0.631, 9.126, 7.835], [8.357, 5.43, 7.181], [7.289, 0.552, 7.076], [7.276, 6.59, 4.175], [1.583, 3.48, 0.711], [8.859, 9.315, 0.799], [8.75, 3.189, 0.556], [3.169, 9.637, 8.455], [3.404, 8.02, 1.878], [7.0, 0.903, 10.199], [7.627, 4.922, 2.267], [5.918, 6.568, 8.105], [8.89, 7.719, 5.903], [6.256, 1.352, 4.001], [4.131, 2.884, 4.063], [2.555, 9.03, 6.046], [3.527, 6.169, 7.295], [5.065, 9.726, 6.407], [5.305, 2.12, 6.194], [1.735, 2.065, 4.615], [4.466, 10.25, 0.248], [8.596, 8.697, 3.428], [7.473, 2.809, 8.375], [9.966, 5.394, 0.908], [9.955, 6.482, 3.843]], "Si": [[0.602, 5.246, 4.193], [1.935, 1.842, 0.857], [6.642, 1.254, 2.445], [4.514, 5.831, 8.603], [5.632, 2.697, 4.7], [1.948, 9.811, 7.323], [8.448, 4.769, 0.89], [5.715, 0.803, 6.979], [3.709, 0.563, 9.329], [3.043, 1.706, 3.725], [8.093, 9.615, 2.228], [3.916, 9.334, 5.243], [6.659, 5.211, 3.552], [8.68, 7.361, 4.351], [6.114, 9.989, 0.266], [9.184, 6.826, 7.252], [8.359, 1.552, 7.845], [0.967, 4.745, 1.516]], "Ta": [[2.399, 7.084, 0.268], [9.873, 9.108, 9.384], [1.849, 5.484, 6.654], [8.984, 1.35, 0.503], [3.473, 6.572, 3.259], [0.926, 2.594, 6.239]]}}, "structure_relaxed_by_dft": {"cubic_cell_side_angstrom": 10.374, "positions_angstrom": {"Mg": [[2.786, 3.718, 9.269], [3.934, 9.921, 2.177], [7.21, 7.197, 9.497], [4.918, 8.369, 8.196], [5.91, 2.719, 10.001], [8.498, 3.966, 5.847], [6.933, 4.708, 8.315]], "N": [[8.36, 0.941, 2.351], [2.026, 3.715, 7.317], [4.827, 4.287, 9.122], [0.175, 4.325, 5.513], [9.27, 0.623, 8.988], [6.329, 9.847, 1.981], [6.699, 3.97, 4.7], [2.165, 5.878, 4.614], [2.662, 1.707, 9.736], [2.759, 1.28, 2.164], [2.219, 5.885, 1.826], [8.874, 7.755, 8.593]], "O": [[7.584, 5.421, 10.093], [1.915, 5.656, 9.586], [3.722, 0.208, 4.225], [5.937, 2.4, 1.624], [5.099, 5.633, 3.106], [0.404, 1.16, 0.853], [9.349, 2.22, 6.711], [4.069, 7.117, 9.633], [5.01, 1.047, 8.446], [0.581, 4.165, 2.95], [6.259, 8.833, 9.589], [1.028, 8.373, 0.045], [4.226, 8.01, 4.423], [1.627, 0.962, 7.04], [0.449, 6.495, 7.234], [0.67, 9.084, 7.881], [8.368, 5.431, 7.146], [7.279, 0.548, 7.087], [7.28, 6.569, 4.222], [1.581, 3.474, 0.689], [8.81, 9.299, 0.774], [8.687, 3.205, 0.566], [3.181, 9.627, 8.45], [3.407, 8.031, 1.909], [6.995, 0.922, 10.23], [7.632, 4.954, 2.279], [5.928, 6.581, 8.091], [8.939, 7.727, 5.877], [6.288, 1.331, 4.033], [4.139, 2.865, 4.04], [2.535, 9.039, 6.043], [3.511, 6.169, 7.33], [5.042, 9.731, 6.418], [5.292, 2.123, 6.195], [1.743, 2.067, 4.643], [4.468, 10.279, 0.252], [8.587, 8.67, 3.402], [7.47, 2.803, 8.406], [9.978, 5.384, 0.917], [9.924, 6.437, 3.809]], "Si": [[0.592, 5.228, 4.168], [1.906, 1.835, 0.855], [6.653, 1.266, 2.462], [4.553, 5.823, 8.611], [5.627, 2.683, 4.691], [1.943, 9.817, 7.33], [8.453, 4.8, 0.899], [5.702, 0.808, 6.983], [3.709, 0.565, 9.321], [3.027, 1.708, 3.726], [8.089, 9.623, 2.223], [3.906, 9.342, 5.246], [6.651, 5.214, 3.567], [8.686, 7.345, 4.334], [6.111, 10.007, 0.271], [9.206, 6.815, 7.217], [8.353, 1.542, 7.862], [0.996, 4.742, 1.499]], "Ta": [[2.389, 7.08, 0.244], [9.877, 9.097, 9.378], [1.876, 5.489, 6.606], [8.952, 1.379, 0.497], [3.48, 6.591, 3.244], [0.911, 2.616, 6.255]]}}, "run_times": ["a learned potential's quench at 7 K/ps in LAMMPS, 4 melts to a run, 4 runs (400 to 403 atoms): 3,202 to 3,856 s each on 4 vCPUs (AMD EPYC).", "a learned potential's quench of 6 small cells in LAMMPS (83 atoms): 223 s on 4 vCPUs (AMD EPYC).", "r²SCAN relaxation, 6 runs (81 to 83 atoms): 45 to 80 s each on 16 vCPUs (Intel Xeon).", "r²SCAN single point, 6 runs (81 to 83 atoms): 7 to 13 s each on 16 vCPUs (Intel Xeon).", "HSE06 single point, 6 runs (81 to 83 atoms): 16 to 41 s each on 16 vCPUs (Intel Xeon)."]}